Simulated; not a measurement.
{"formula": "Fr2CaH4", "space_group": "I4/mmm", "property": "relaxed structure and formation energy", "method": {"name": "r²SCAN", "program": "dft", "known_error": "On compounds other than oxides and halides in our tests, it missed measured formation enthalpies by 0.06 eV per atom and volumes by 1.6% on average."}, "notes": ["The values with spin–orbit coupling rest on a further run, with no atom moved. All the others leave it out.", "The hull is built from a list of measured and predicted phases of these elements, in the same method. Most of those were relaxed by a learned potential and then loosely by DFT, which in a few left the potential's cell as it was.", "The formation energy leaves out zero-point energy, which matters with so much hydrogen.", "A label such as H1 counts that element's sites, in the structure's order.", "The formation energy is relative to bcc Fr (a calculated form, as the solid has never been made), fcc Ca and H₂ molecules.", "Our list of phases has no other structure of this formula, so none was compared.", "Nearly all the compounds of Fr from which the hull is built are copies of like elements' compounds, so a missing competing phase is likelier than usual.", "Francium has no stable isotope, so this crystal is radioactive.", "The gap in r²SCAN is typically 20 to 30% too narrow, by our tests."], "structure": {"cell": {"a": 4.63, "c": 15.835}, "sites": [["Fr", "4e", 0, 0, 0.3508], ["Ca", "2a", 0, 0, 0], ["H", "4c", 0, 0.5, 0], ["H", "4e", 0, 0, 0.1448]], "relaxed_in": "r²SCAN", "before_relaxation": {"source": "a guess, made by putting other elements into another crystal's structure, with its cell estimated from like compounds, by learned potentials and a fit to DFT's volumes", "space_group": "I4/mmm", "cell": {"a": 4.667, "c": 15.722}, "sites": [["Fr", "4e", 0, 0, 0.3525], ["Ca", "2a", 0, 0, 0], ["H", "4c", 0, 0.5, 0], ["H", "4e", 0, 0, 0.1482]]}}, "values": {"formation_energy_eV_per_atom": -0.405, "energy_above_hull_meV_per_atom": 0, "band_gap_eV": 3.13, "gap_is_direct": false, "least_direct_gap_eV": 3.16, "density_g_per_cm3": 4.8, "volume_Å3_per_atom": 24.24, "magnetic_order": "none", "formation_energy_with_spin_orbit_eV_per_atom": -0.407, "band_gap_with_spin_orbit_eV": 3.11, "least_direct_gap_with_spin_orbit_eV": 3.13, "dimensions_of_bonding": 3, "is_polar": false, "nearest_neighbours_Å": {"Ca–H": 2.29, "Fr–H": 3.26}, "neighbours": {"Fr": "9 H (1 at 3.26, 4 at 3.27 and 4 at 3.31 Å)", "Ca": "6 H (2 at 2.29 and 4 at 2.31 Å) [CaH₆ octahedron]", "H1": "2 Ca at 2.31 Å (180° apart) and 4 Fr at 3.31 Å", "H2": "1 Ca at 2.29 Å and 5 Fr (1 at 3.26 and 4 at 3.27 Å)"}, "lowest_mixture_of_other_formulas": [{"formula": "Fr3Ca2H7", "space_group": "I4/mmm", "share_of_atoms": 0.857, "formation_energy_eV_per_atom": -0.433, "structure_is_by_analogy": true}, {"formula": "FrH", "space_group": "Fm-3m", "share_of_atoms": 0.143, "formation_energy_eV_per_atom": -0.188, "structure_is_by_analogy": true}], "energy_above_that_mixture_meV_per_atom": -7}, "notes_on_the_results": {"notes": ["DFT reaches this structure both by itself and after a learned potential has taken the relaxation's first steps. No distortion of lower symmetry was looked for, except any that an order of spins or orbitals brings, so the crystal may be unstable against one.", "Through its 6 H, Ca shares corners with 4 Ca (Ca–H–Ca 180°). That count leaves out Fr.", "The relaxed crystal is itself among the listed phases, one built by analogy with a form of Cs₂CaH₄.", "No moments survive from a start with parallel spins.", "The band gap is indirect, from the zone-boundary point k = (0.5, 0, 0.5) to a point near k = (0.5, 0, 0). At their nearest, the two edges' k-points lie 0.20 Å⁻¹ apart. The least direct gap lies at the zone-boundary point k = (0.5, 0, 0.5). Here k is in the reciprocal axes of the conventional cell."]}, "run_times": {"relaxation_and_ground_state": ["The learned potential PET-MAD, first guess at the structure, which DFT may not use (7 atoms): 13 s on 4 vCPUs (AMD EPYC).", "r²SCAN single point, 4 runs (7 atoms): from 6 s (36 k-points) to 23 s (75 k-points, spin-polarised) on 4 vCPUs (Intel Xeon), summing to 64 s.", "r²SCAN relaxation, 2 runs (7 atoms): 13 s (36 k-points, 4 steps) and 26 s (75 k-points, 7 steps) on 4 vCPUs (Intel Xeon).", "r²SCAN single point with band energies, 2 runs (7 atoms, 75 k-points): 12 s (bands at 24 k-points) and 15 s (bands at 56 k-points) on 4 vCPUs (Intel Xeon).", "r²SCAN+SOC single point with band energies (7 atoms, 36 k-points, bands at 11 k-points): 34 s on 4 vCPUs (Intel Xeon).", "Together these used 12 vCPU-minutes."]}}